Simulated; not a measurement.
{"formula": "Ba2SrCu3F14", "space_group": "C2/c", "property": "effective masses", "method": {"name": "r²SCAN without spin–orbit coupling or phonons, as the bare bands' conductivity masses, averaged over each edge's carriers at 300 K", "program": "The DFT code and BoltzTraP2 26.3.1"}, "notes": ["A carrier's mass is the harmonic mean over directions.", "The distance to the next band is the least at one k-point, among the states within 0.1 eV of the edge.", "The masses are averaged over magnetic domains.", "The moments are held in their order, which a real crystal may have lost at 300 K. Another order, even of nearly the same energy, can halve or double a heavy mass.", "Values are capped at 50 mₑ. A heavier mass is only rough, and the interpolation's noise can make it far too light.", "The remaining notes are on the crystal's structure and ground state.", "r²SCAN can choose the wrong magnetic order, or give one to a crystal that really has none."], "caution": "Some of these results are doubtful; see the notes after them.", "values": {"electron_mass_mₑ": 15, "electron_masses_by_direction_mₑ": {"along b": 5.3, "at 11° from [10−1]": "over 50", "at 16° from [101]": "over 50"}, "electron_density_of_states_mass_mₑ": 12, "effective_density_of_conduction_states_at_300_K_per_cm3": 1.1e+21, "distance_to_the_next_conduction_band_of_its_spin_eV": 0.0, "hole_mass_mₑ": "over 50", "hole_masses_by_direction_mₑ": {"along a": "over 50", "along b": "over 50", "normal to the ab plane": "over 50"}, "hole_density_of_states_mass_mₑ": 18, "effective_density_of_valence_states_at_300_K_per_cm3": 1.9e+21, "distance_to_the_next_valence_band_of_its_spin_eV": 0.0}, "structure": {"cell": {"a": 13.675, "b": 5.336, "c": 14.894, "beta": 92.94}, "sites": [["Ba", "8f", 0.1956, 0.4558, 0.1152], ["Sr", "4e", 0, 0.9269, 0.25], ["Cu", "4a", 0, 0, 0], ["Cu", "8f", 0.1189, 0.4815, 0.3784], ["F", "8f", 0.0118, 0.469, 0.6612], ["F", "8f", 0.067, 0.0473, 0.1108], ["F", "8f", 0.0789, 0.2961, 0.4804], ["F", "8f", 0.1121, 0.2167, 0.9476], ["F", "8f", 0.1381, 0.1935, 0.3056], ["F", "8f", 0.164, 0.317, 0.7819], ["F", "8f", 0.2468, 0.4533, 0.4286]], "relaxed_in": "r²SCAN", "starting_structure": "a guess, made by putting other elements into another crystal's structure, and relaxing or resizing it with learned potentials"}, "ground_state": {"method": "r²SCAN", "program": "dft", "energy_above_hull_meV_per_atom": 0, "magnetic_order": "antiferromagnetic"}, "notes_on_the_results": {"notes": ["Electrons: 5.34 mₑ along b, 110 at 11° from [10−1] and 800 at 16° from [101], with a harmonic mean of 15.1. Their density-of-states mass, with all bands and valleys, is 12.4 mₑ. At the edge's own wavevector, the next band of its spin lies 0.03 eV higher. Among the states within 0.1 eV of the edge, that vertical distance falls to zero.", "Holes: 83 mₑ along a, 400 along b and 1600 normal to the ab plane, with a harmonic mean of 200. Their density-of-states mass, with all bands and valleys, is 18.0 mₑ. At the edge's own wavevector, the next band of its spin lies 0.02 eV lower. Among the states within 0.1 eV of the edge, that vertical distance falls to zero.", "The gap of these bands, 0.49 eV, is well under HSE06's, 1.96, but HSE06 can overstate the gaps of such compounds, so either may be the nearer.", "The real crystal may be a metal, without these band edges.", "The magnetic cell is twice as large as the crystal's primitive cell. That folds the bands, so the next band can be the same one, brought from another wavevector.", "The remaining notes are on the crystal's structure and ground state.", "The crystal's relaxation moved far from the starting structure.", "Without a U, the gap in r²SCAN of a compound with moments on an open d shell can be several times too narrow."], "on_the_method": {"known_error": "We have no test on magnets or on bands as narrow as its electrons' and holes', whose masses depend strongly on the functional, and whose real carriers often hop as small polarons."}}, "run_times": {"this_property": ["r²SCAN single point with band energies, 9 runs (80 atoms, 48 k-points, spin-polarised): from 3.5 min (bands at 36 k-points) to 9.2 min (bands at 108 k-points) on 16 vCPUs (AMD EPYC), summing to 64 min.", "BoltzTraP2, band interpolation and Boltzmann transport (80 atoms, 20 bands, 211 irreducible k-points): 3 s on 4 vCPUs (AMD EPYC).", "Together these used 17 vCPU-hours."]}}